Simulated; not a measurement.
{"formula": "Ra2PtScO6", "space_group": "Fm-3m", "property": "band gap", "method": {"name": "HSE06, without phonons or spin–orbit coupling", "program": "The DFT code, with its own PAW data", "known_error": "We have no test on such magnets, and in our tests on 44 magnetic insulators of 3d metals HSE06 missed the measured gap by 0.7 eV on average."}, "notes": ["HSE06 with spin–orbit coupling isn't set up here for magnets.", "Spin–orbit coupling, which is left out, may change this gap.", "The remaining notes are on the crystal's structure and ground state.", "Nearly all the compounds of Ra from which the hull is built are copies of like elements' compounds, so a missing competing phase is likelier than usual.", "Without a U, r²SCAN can turn an insulating oxide or halide with moments into a metal.", "r²SCAN can give a metal moments that are too large, or that the real one lacks, and can choose the wrong order."], "caution": "Some of these results are doubtful; see the notes after them.", "values": {"band_gap_eV": 0.38, "gap_type": null, "least_direct_gap_eV": null, "band_gap_with_spin_orbit_eV": null, "sizes_of_the_largest_moments_within_atomic_spheres_μB": {"Pt": 0.39}}, "structure": {"cell": {"a": 8.26}, "sites": [["Ra", "8c", 0.25, 0.25, 0.25], ["Pt", "4a", 0, 0, 0], ["Sc", "4b", 0.5, 0.5, 0.5], ["O", "24e", 0.2433, 0, 0]], "relaxed_in": "r²SCAN", "starting_structure": "a guess, made by putting other elements into another crystal's structure, with its cell estimated from like compounds, by learned potentials and a fit to DFT's volumes"}, "ground_state": {"method": "r²SCAN", "program": "dft", "energy_above_hull_meV_per_atom": 0, "band_gap_eV": 0.0, "band_gap_with_spin_orbit_eV": 0.0, "magnetic_order": "ferromagnetic"}, "notes_on_the_results": {"notes": ["By itself the majority spin has a gap of 3.53 eV, and the minority spin one of 0.38.", "The band edges were sought over the whole zone, but the least direct gap wasn't.", "HSE06's state is the lowest that the DFT code found in a search among other orbitals, spin states and valences, in the ground state's cell and magnetic order.", "It lies 13 meV per atom below the state that HSE06 reaches without a search, which has no gap.", "Its electrons have less symmetry than the structure, which wasn't relaxed in that state.", "A distortion would probably widen the gap.", "The search can miss a lower state, and doesn't try orders of the charges or orbitals that need a larger cell.", "The gap is from a k-mesh of 125 points, and changes by under 1% on one of 343.", "HSE06 can hold up moments and open a false gap in a compound of a 4d or 5d metal that is really a metal, as many ruthenates and molybdates are.", "The remaining notes are on the crystal's structure and ground state.", "The Pt ions lie on a symmetry axis and, by a rough count from the net moment, may have their d level partly filled. Uniform strains that split it led to no clearly lower state, but no run started from a Jahn–Teller distortion that alternates from ion to ion. So r²SCAN could have missed a gap that needs such a distortion, or an order of the orbitals or charges.", "Spin–orbit coupling takes the ground state's largest spin moment from 0.30 to 0.16 μB."]}, "run_times": {"this_property": ["HSE06 single point (10 atoms, 5×5×5 k-mesh, spin-polarised): 19 s on 16 vCPUs (Intel Xeon).", "HSE06 search for a lower state of the electrons (10 atoms, 5×5×5 k-mesh, spin-polarised): 12 min on 16 vCPUs (Intel Xeon).", "HSE06 single point with a search for the band edges (10 atoms, 5×5×5 k-mesh, spin-polarised): 21 s on 16 vCPUs (Intel Xeon).", "HSE06 single point with a search for the band edges, on a denser k-mesh (10 atoms, 7×7×7 k-mesh, spin-polarised): 69 s on 16 vCPUs (Intel Xeon).", "Together these used 3.7 vCPU-hours."]}}